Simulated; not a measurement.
{"material": "I4/mmm TaNi₂(112) on Pnma LaBO₃(101)", "family": "metals on semiconductors and insulators", "design": {"substrate": "LaBO3", "film": "TaNi2", "fit": 1}, "method": "One abrupt interface between two stoichiometric slabs in vacuum, at 0 K, with the film strained to the substrate. Indices are on the axes of each space group's standard setting. Each crystal was relaxed beforehand in r²SCAN+rVV10 in VASP. The learned potential PET-MAD ranked its faces and endings, and with D3 chose the arrangement, and but for magnetic metals and some other magnets set the film's thinning and inner displacements and each slab's far face, which DFT holds as they are. r²SCAN+rVV10 in our DFT code (PAW, 480 eV, dipole correction) relaxed up to 6 Å on each side of the interface, and the same atoms of each slab alone, for up to three pairs of endings. The values are those of the pair with the highest work of separation less the cost of its two cuts, which is the potential's less what the bare slabs gain in DFT. Band edges are those of the unstrained bulk crystals in HSE06, plus any spin–orbit shift from r²SCAN in VASP, lined up by the atoms' potentials in each slab's middle, and followed to the interface along any field there.", "check_against_measurements": {"summary": "The barriers were compared with published measurements on 249 pairs, whatever face was measured and with a pair's two barriers related by its measured gap, and were 0.45 eV off for electrons and 0.53 for holes (root mean square), with the largest misses on wide gaps. Their differences between two substrates under one metal beat predicting none, though for electrons only narrowly without the gaps of over 5 eV, but those between two metals on one substrate didn't: they were 0.44 eV off against 0.38, though 70% of those measured at 0.2 eV or more had the right sign. The works were compared with those of 62 pairs, mostly from liquid drops on ceramics or glass and then raised by 28% (the median by which the solid metals' calculated surface energies exceed their liquids' measured surface tensions), and were 0.76 J/m² too high on average, most of all on nitrides, SiC and diamond, and their differences were worse than predicting none (1.04 against 0.54 J/m²). The dipole is unchecked. Where two metals' barriers were calculated to differ by 0.65 eV or more, the measured difference was typically a third of that, so a ranking of metals is the calculation's, and may not hold in real contacts. The 25 electron barriers that were calculated at 0.6 eV or less, with 1.5 eV or more for holes, were 0.5 eV too low on average. About a fifth of the library was added after this comparison: most of its magnets, ordered alloys and semimetals, every crystal of over 24 atoms, and those with Pr, Nd or a noble gas. Eleven electron barriers with those metals, seven of them Cr's, were then 0.77 eV off, or 0.43 without Cr on BN, which was 2.2 eV too low. Three more were stopped unfinished.", "properties": {"electron barrier": {"bar": "missed, with an error in a change of substrate of 0.63 eV, against a bar of 0.40 and 1.31 for predicting no change", "least_change_taken_as_resolved": "0.65 eV"}, "hole barrier": {"bar": "missed, with an error in a change of substrate of 0.80 eV, against a bar of 0.40 and 1.71 for predicting no change", "least_change_taken_as_resolved": "0.8 eV"}}, "failed": {"a barrier's change between two metals on one substrate": "an error of 0.44 eV, against a bar of 0.40 and 0.38 for predicting no change", "work of separation": "an error in a change of 1.04 J/m², against a bar of 0.45 and 0.54 for predicting no change"}}, "known_limit": "Against measurements of liquid metals on crystals with a gap, this method's works of separation did worse than predicting no change. They are those of ideal, clean faces, and can be many times the measured ones, above all on diamond, SiC and nitrides.", "warnings": ["Nothing tests how far the two crystals would react in time, or whether this interface could be grown. Other faces, endings or oxygen contents can give very different values."], "caution": "Some of these results are doubtful; see the notes after them.", "substrate": {"formula": "LaBO3", "space_group": "Pnma", "lattice_lengths_A": [5.806, 5.108, 8.235], "face": "(101)", "cells_in_the_ending": 1, "outer_planes_before_relaxing": "O₂, LaB at 0.4 Å, LaO₂ at 0.9 Å, BO at 1.2 Å", "on_the_relaxed_bare_face": "each element's outermost atom lies at a depth of 0.0 Å for O, 0.3 Å for B and 0.5 Å for La", "hse06_gap_eV": 6.73, "r2scan_rvv10_gap_without_spin_orbit_coupling_eV": 5.33, "spin_orbit_coupling_included": true, "bare_ionisation_energy_eV": 6.79, "bare_electron_affinity_eV": 0.05}, "film": {"formula": "TaNi2", "space_group": "I4/mmm", "lattice_lengths_A": [3.135, 3.135, 7.807], "face": "(112)", "cells_in_the_ending": 1, "outer_planes_before_relaxing": "Ta, Ni at 0.6 Å, Ni at 1.3 Å, Ta at 1.9 Å", "on_the_relaxed_bare_face": "each element's outermost atom lies at a depth of 0.0 Å for Ta and 0.5 Å for Ni", "note": "The lattice lengths are the unstrained crystal's, and the bare levels the strained film's.", "bare_work_function_eV": 3.54}, "fit": "5 cells of TaNi₂(112) on 2 of LaBO₃(101), with [3-51] along [10-1], in 102.9 Å² and 250 atoms; the film is strained by +2.3% and +1.1% in the plane and −0.9% along its normal", "values": {"electron_barrier_eV": 2.33, "hole_barrier_eV": 4.41, "work_of_separation_J_per_m2": 1.57, "shortest_distance_across_A": 2.0, "interface_dipole_eV": 1.16}, "standard_errors": {}, "definitions": {"electron_barrier_eV": "The substrate's conduction edge less the Fermi level.", "hole_barrier_eV": "The Fermi level less the substrate's valence edge.", "work_of_separation_J_per_m2": "The energy to part the interface into two relaxed slabs, with the film still strained.", "shortest_distance_across_A": "The shortest distance between an atom of the substrate and one of the film.", "interface_dipole_eV": "How far joining raises the film's levels against the substrate's, from where a common vacuum level puts them."}, "search": ["the learned potential PET-MAD, with D3's dispersion, relaxed 48 placings of 3 pairs of endings, and has a work of separation of 1.69 J/m² for this one", "LaBO₃ ends, before relaxing and in one cell of its face, in O₂, LaB at 0.4 Å, LaO₂ at 0.9 Å, BO at 1.2 Å", "TaNi₂ ends, before relaxing and in one cell of its face, in Ta, Ni at 0.6 Å, Ni at 1.3 Å, Ta at 1.9 Å"], "other_endings": ["in the same DFT with TaNi₂ ending in Ni, Ta at 0.6 Å, Ni at 1.3 Å, Ni at 1.9 Å, which ranks 0.11 J/m² behind: electron barrier 2.16 eV, hole barrier 4.57 eV, dipole +1.71 eV and work of separation 1.22 J/m², with a bare work function of 3.92 eV for TaNi₂ and Ni–O nearest across (its joined cell's furthest atom, of O, moved 1.05 Å)", "in the same DFT with TaNi₂ ending in Ni, Ni at 0.6 Å, Ta at 1.3 Å, Ni at 1.9 Å, which ranks 0.35 J/m² behind: electron barrier 2.87 eV, hole barrier 3.86 eV, dipole +1.52 eV and work of separation 1.23 J/m², with a bare work function of 4.44 eV for TaNi₂ and Ni–O nearest across (its joined cell's furthest atom, of Ni, moved 0.86 Å)"], "bonding": "shortest distance across 2.00 Å (Ta–O, the film's atom first); contacts within 1.17 times their covalent radii and 0.7 Å of both atoms' shortest: Ta–O 5.8 per nm² at 2.00–2.25 Å, Ni–B 1.0 per nm² at 2.40 Å, Ta–B 1.9 per nm² at 2.49–2.60 Å, Ni–La 6.8 per nm² at 3.29–3.80 Å, Ta–La 1.9 per nm² at 3.81–3.84 Å", "structure": {"cell_A": [[0.0, 10.076, 0.0], [-10.217, 0.0, 0.0], [0.0, 0.0, 43.2]], "symbols": "O O La B O O La O B O O B O La O O B La O O O O La B O O La O B O O B O La O O B La O O O O La B O O La O B O O B O La O O B La O O O O La B O O La O B O O B O La O O B La O O O O La B O O La O B O O B O La O O B La O O O O La B O O La O B O O B O La O O B La O O O O La B O O La O B O O B O La O O B La O O O O La B O O La O B O O B O La O O B La O O Ni Ni Ta Ni Ni Ta Ni Ni Ta Ni Ni Ta Ni Ni Ta Ni Ni Ta Ni Ni Ta Ni Ni Ta Ni Ni Ta Ni Ni Ta Ni Ni Ta Ni Ni Ta Ni Ni Ta Ni Ni Ta Ni Ni Ta Ni Ni Ta Ni Ni Ta Ni Ni Ta Ni Ni Ta Ni Ni Ta Ni Ni Ta Ni Ni Ta Ni Ni Ta Ni Ni Ta Ni Ni Ta Ni Ni Ta Ni Ni Ta Ni Ni Ta Ni Ni Ta Ni Ni Ta", "substrate_atoms": 160, "positions_from_the_learned_potential_A": [[-0.06, 9.9, 6.51], [-2.5, 9.91, 6.52], [-3.83, 1.94, 6.98], [-1.28, 0.33, 6.85], [-5.01, 4.09, 7.32], [-2.66, 4.07, 7.34], [-3.83, 8.26, 7.63], [-1.27, 1.51, 7.61], [-3.83, 4.73, 7.57], [-1.28, 7.54, 8.18], [-3.83, 5.94, 8.25], [-1.28, 8.57, 9.08], [-3.83, 1.77, 9.27], [-1.28, 5.21, 9.01], [-0.09, 9.14, 9.49], [-2.46, 9.14, 9.49], [-3.83, 2.99, 9.94], [-1.28, 1.37, 10.03], [-5.02, 3.54, 10.33], [-2.64, 3.53, 10.34], [-0.09, 6.49, 11.16], [-2.46, 6.49, 11.16], [-3.83, 8.62, 11.52], [-1.28, 7.04, 11.59], [-5.02, 0.85, 12.0], [-2.64, 0.85, 12.0], [-3.83, 4.75, 12.3], [-1.28, 8.2, 12.31], [-3.83, 1.44, 12.39], [-1.28, 4.14, 13.0], [-3.83, 2.51, 13.24], [-1.28, 5.21, 13.86], [-3.83, 8.52, 13.93], [-1.28, 1.9, 13.94], [-0.09, 5.8, 14.24], [-2.46, 5.8, 14.24], [-3.83, 9.69, 14.65], [-1.28, 8.07, 14.74], [-5.02, 0.17, 15.07], [-2.64, 0.17, 15.07], [-0.09, 3.14, 15.91], [-2.46, 3.14, 15.91], [-3.83, 5.31, 16.25], [-1.28, 3.69, 16.33], [-5.02, 7.59, 16.75], [-2.64, 7.59, 16.75], [-3.83, 1.41, 17.05], [-1.28, 4.86, 17.05], [-3.83, 8.17, 17.13], [-1.28, 0.8, 17.74], [-3.83, 9.24, 17.99], [-1.28, 1.87, 18.6], [-3.83, 5.18, 18.68], [-1.28, 8.63, 18.68], [-0.09, 2.45, 18.98], [-2.46, 2.45, 18.98], [-3.83, 6.31, 19.42], [-1.25, 4.73, 19.49], [-5.01, 6.86, 19.9], [-2.66, 6.88, 19.87], [-0.13, 9.99, 20.58], [-2.46, 9.76, 20.97], [-3.86, 1.89, 20.91], [-1.26, 0.35, 21.22], [-5.03, 4.15, 21.52], [-2.65, 4.19, 21.56], [-3.88, 7.95, 21.79], [-1.27, 1.49, 21.97], [-3.85, 4.73, 21.94], [-1.25, 7.11, 22.53], [-3.91, 5.76, 22.84], [-1.22, 8.12, 23.43], [-4.05, 1.52, 23.31], [-1.26, 4.97, 23.56], [-0.41, 9.19, 23.32], [-2.22, 8.15, 24.44], [-3.93, 2.7, 23.97], [-1.84, 0.77, 24.31], [-5.01, 3.42, 24.44], [-2.7, 3.17, 24.37], [-5.17, 9.9, 6.51], [-7.61, 9.91, 6.52], [-8.94, 1.94, 6.98], [-6.39, 0.33, 6.85], [-10.12, 4.09, 7.32], [-7.77, 4.07, 7.34], [-8.94, 8.26, 7.63], [-6.38, 1.51, 7.61], [-8.94, 4.73, 7.57], [-6.38, 7.54, 8.18], [-8.94, 5.94, 8.25], [-6.38, 8.57, 9.08], [-8.94, 1.77, 9.27], [-6.39, 5.21, 9.01], [-5.2, 9.14, 9.49], [-7.57, 9.14, 9.49], [-8.94, 2.99, 9.94], [-6.38, 1.37, 10.03], [-10.12, 3.54, 10.33], [-7.75, 3.53, 10.34], [-5.2, 6.49, 11.16], [-7.57, 6.49, 11.16], [-8.94, 8.62, 11.52], [-6.39, 7.04, 11.59], [-10.13, 0.85, 12.0], [-7.75, 0.85, 12.0], [-8.94, 4.75, 12.3], [-6.39, 8.2, 12.31], [-8.94, 1.44, 12.39], [-6.39, 4.14, 13.0], [-8.94, 2.51, 13.24], [-6.39, 5.21, 13.86], [-8.94, 8.52, 13.93], [-6.39, 1.9, 13.94], [-5.2, 5.8, 14.24], [-7.57, 5.8, 14.24], [-8.94, 9.69, 14.65], [-6.39, 8.07, 14.74], [-10.13, 0.17, 15.07], [-7.75, 0.17, 15.07], [-5.2, 3.14, 15.91], [-7.57, 3.14, 15.91], [-8.94, 5.31, 16.25], [-6.39, 3.69, 16.33], [-10.13, 7.59, 16.75], [-7.75, 7.59, 16.75], [-8.94, 1.41, 17.05], [-6.39, 4.86, 17.05], [-8.94, 8.17, 17.13], [-6.39, 0.8, 17.74], [-8.94, 9.24, 17.99], [-6.39, 1.87, 18.6], [-8.94, 5.18, 18.68], [-6.39, 8.63, 18.68], [-5.2, 2.45, 18.98], [-7.57, 2.45, 18.98], [-8.93, 6.36, 19.37], [-6.38, 4.73, 19.42], [-10.13, 6.91, 19.78], [-7.75, 6.93, 19.78], [-5.22, 9.77, 20.8], [-7.58, 9.9, 20.53], [-8.89, 2.05, 21.04], [-6.42, 0.32, 21.08], [-10.1, 4.29, 21.6], [-7.75, 4.32, 21.32], [-8.98, 8.23, 21.7], [-6.44, 1.51, 21.75], [-8.89, 4.92, 21.81], [-6.23, 7.52, 22.73], [-8.74, 6.03, 22.57], [-6.51, 8.6, 23.52], [-8.05, 2.9, 23.55], [-6.45, 5.19, 23.31], [-5.51, 9.07, 24.4], [-7.59, 9.39, 23.37], [-8.94, 3.17, 24.58], [-6.49, 1.38, 24.29], [-10.08, 2.26, 24.65], [-9.25, 4.57, 24.7], [-3.86, 0.61, 36.69], [-3.83, 3.18, 36.28], [-1.77, 9.79, 35.66], [-3.86, 8.32, 35.29], [-3.75, 0.71, 34.33], [-3.83, 3.27, 33.88], [-1.73, 9.8, 33.17], [-1.8, 2.28, 32.64], [-3.82, 0.77, 31.9], [-5.92, 9.36, 31.39], [-1.75, 9.85, 30.59], [-1.84, 2.3, 30.09], [-3.81, 0.72, 29.37], [-3.92, 3.26, 28.83], [-1.78, 9.94, 28.07], [-3.82, 8.4, 27.61], [-3.86, 0.91, 26.84], [-9.81, 1.52, 26.49], [-7.94, 2.62, 36.69], [-7.91, 5.2, 36.28], [-5.86, 1.73, 35.66], [-7.94, 0.26, 35.29], [-7.83, 2.73, 34.33], [-7.91, 5.28, 33.88], [-5.82, 1.74, 33.17], [-5.89, 4.3, 32.64], [-7.91, 2.78, 31.9], [-9.99, 1.3, 31.41], [-5.85, 1.78, 30.55], [-5.9, 4.33, 30.05], [-7.89, 2.84, 29.33], [-7.93, 5.46, 28.86], [-5.86, 1.76, 28.02], [-7.79, 0.24, 27.34], [-7.88, 2.82, 26.85], [-3.8, 3.45, 26.32], [-1.81, 4.64, 36.69], [-1.78, 7.21, 36.28], [-9.94, 3.74, 35.66], [-1.81, 2.27, 35.29], [-1.7, 4.74, 34.33], [-1.78, 7.3, 33.88], [-9.9, 3.75, 33.17], [-9.97, 6.31, 32.64], [-1.78, 4.8, 31.9], [-3.86, 3.33, 31.37], [-9.97, 3.77, 30.62], [-10.0, 6.34, 30.08], [-1.86, 4.74, 29.36], [-1.88, 7.3, 28.9], [-10.01, 3.91, 28.17], [-1.81, 2.44, 27.52], [-1.83, 5.1, 26.87], [-8.29, 5.16, 26.35], [-5.9, 6.65, 36.69], [-5.87, 9.23, 36.28], [-3.81, 5.76, 35.66], [-5.9, 4.29, 35.29], [-5.79, 6.76, 34.33], [-5.87, 9.31, 33.88], [-3.77, 5.77, 33.17], [-3.84, 8.33, 32.64], [-5.87, 6.82, 31.9], [-7.96, 5.31, 31.37], [-3.82, 5.83, 30.58], [-3.84, 8.35, 30.12], [-5.82, 6.88, 29.3], [-5.92, 9.42, 28.91], [-3.89, 5.85, 28.05], [-5.95, 4.3, 27.5], [-6.19, 6.64, 26.79], [-1.85, 7.57, 26.33], [-9.99, 8.67, 36.69], [-9.96, 1.17, 36.28], [-7.9, 7.78, 35.66], [-9.99, 6.3, 35.29], [-9.88, 8.77, 34.33], [-9.96, 1.25, 33.88], [-7.86, 7.78, 33.17], [-7.93, 0.27, 32.64], [-9.95, 8.83, 31.9], [-1.81, 7.36, 31.4], [-7.89, 7.81, 30.56], [-7.94, 0.29, 30.04], [-9.96, 8.81, 29.34], [-10.03, 1.33, 28.95], [-7.96, 7.87, 28.02], [-10.04, 6.54, 27.51], [-10.06, 9.09, 26.84], [-5.72, 9.05, 26.38]], "relaxed_positions_A": [[-0.06, 9.9, 6.51], [-2.5, 9.91, 6.52], [-3.83, 1.94, 6.98], [-1.28, 0.33, 6.85], [-5.01, 4.09, 7.32], [-2.66, 4.07, 7.34], [-3.83, 8.26, 7.63], [-1.27, 1.51, 7.61], [-3.83, 4.73, 7.57], [-1.28, 7.54, 8.18], [-3.83, 5.94, 8.25], [-1.28, 8.57, 9.08], [-3.83, 1.77, 9.27], [-1.28, 5.21, 9.01], [-0.09, 9.14, 9.49], [-2.46, 9.14, 9.49], [-3.83, 2.99, 9.94], [-1.28, 1.37, 10.03], [-5.02, 3.54, 10.33], [-2.64, 3.53, 10.34], [-0.09, 6.49, 11.16], [-2.46, 6.49, 11.16], [-3.83, 8.62, 11.52], [-1.28, 7.04, 11.59], [-5.02, 0.85, 12.0], [-2.64, 0.85, 12.0], [-3.83, 4.75, 12.3], [-1.28, 8.2, 12.31], [-3.83, 1.44, 12.39], [-1.28, 4.14, 13.0], [-3.83, 2.51, 13.24], [-1.28, 5.21, 13.86], [-3.83, 8.52, 13.93], [-1.28, 1.9, 13.94], [-0.09, 5.8, 14.24], [-2.46, 5.8, 14.24], [-3.83, 9.69, 14.65], [-1.28, 8.07, 14.74], [-5.02, 0.17, 15.07], [-2.64, 0.17, 15.07], [-0.09, 3.14, 15.91], [-2.46, 3.14, 15.91], [-3.83, 5.31, 16.25], [-1.28, 3.69, 16.33], [-5.02, 7.59, 16.75], [-2.64, 7.59, 16.75], [-3.83, 1.41, 17.05], [-1.28, 4.86, 17.05], [-3.83, 8.17, 17.13], [-1.28, 0.8, 17.74], [-3.83, 9.24, 17.99], [-1.28, 1.87, 18.6], [-3.83, 5.18, 18.68], [-1.28, 8.63, 18.68], [-0.09, 2.45, 18.98], [-2.46, 2.45, 18.98], [-3.83, 6.32, 19.43], [-1.25, 4.72, 19.53], [-5.01, 6.85, 19.9], [-2.65, 6.88, 19.87], [-0.13, 9.93, 20.56], [-2.46, 9.75, 21.02], [-3.86, 1.87, 20.93], [-1.24, 0.32, 21.23], [-5.01, 4.11, 21.5], [-2.64, 4.16, 21.56], [-3.87, 7.94, 21.87], [-1.22, 1.49, 21.93], [-3.84, 4.7, 21.93], [-1.22, 7.04, 22.57], [-3.93, 5.74, 22.82], [-1.23, 8.09, 23.42], [-4.05, 1.49, 23.3], [-1.19, 4.87, 23.61], [-0.41, 9.16, 23.28], [-2.26, 8.18, 24.38], [-3.94, 2.68, 23.94], [-1.84, 0.73, 24.32], [-5.02, 3.39, 24.41], [-2.73, 3.15, 24.38], [-5.17, 9.9, 6.51], [-7.61, 9.91, 6.52], [-8.94, 1.94, 6.98], [-6.39, 0.33, 6.85], [-10.12, 4.09, 7.32], [-7.77, 4.07, 7.34], [-8.94, 8.26, 7.63], [-6.38, 1.51, 7.61], [-8.94, 4.73, 7.57], [-6.38, 7.54, 8.18], [-8.94, 5.94, 8.25], [-6.38, 8.57, 9.08], [-8.94, 1.77, 9.27], [-6.39, 5.21, 9.01], [-5.2, 9.14, 9.49], [-7.57, 9.14, 9.49], [-8.94, 2.99, 9.94], [-6.38, 1.37, 10.03], [-10.12, 3.54, 10.33], [-7.75, 3.53, 10.34], [-5.2, 6.49, 11.16], [-7.57, 6.49, 11.16], [-8.94, 8.62, 11.52], [-6.39, 7.04, 11.59], [-10.13, 0.85, 12.0], [-7.75, 0.85, 12.0], [-8.94, 4.75, 12.3], [-6.39, 8.2, 12.31], [-8.94, 1.44, 12.39], [-6.39, 4.14, 13.0], [-8.94, 2.51, 13.24], [-6.39, 5.21, 13.86], [-8.94, 8.52, 13.93], [-6.39, 1.9, 13.94], [-5.2, 5.8, 14.24], [-7.57, 5.8, 14.24], [-8.94, 9.69, 14.65], [-6.39, 8.07, 14.74], [-10.13, 0.17, 15.07], [-7.75, 0.17, 15.07], [-5.2, 3.14, 15.91], [-7.57, 3.14, 15.91], [-8.94, 5.31, 16.25], [-6.39, 3.69, 16.33], [-10.13, 7.59, 16.75], [-7.75, 7.59, 16.75], [-8.94, 1.41, 17.05], [-6.39, 4.86, 17.05], [-8.94, 8.17, 17.13], [-6.39, 0.8, 17.74], [-8.94, 9.24, 17.99], [-6.39, 1.87, 18.6], [-8.94, 5.18, 18.68], [-6.39, 8.63, 18.68], [-5.2, 2.45, 18.98], [-7.57, 2.45, 18.98], [-8.93, 6.36, 19.37], [-6.37, 4.72, 19.44], [-10.13, 6.91, 19.76], [-7.74, 6.92, 19.76], [-5.21, 9.75, 20.8], [-7.57, 9.87, 20.53], [-8.89, 2.0, 21.08], [-6.42, 0.3, 21.08], [-10.08, 4.25, 21.57], [-7.73, 4.29, 21.32], [-8.97, 8.19, 21.74], [-6.43, 1.51, 21.71], [-8.88, 4.88, 21.8], [-6.25, 7.5, 22.72], [-8.74, 5.99, 22.56], [-6.51, 8.6, 23.5], [-8.13, 2.77, 23.51], [-6.44, 5.17, 23.33], [-5.5, 9.05, 24.37], [-7.6, 9.39, 23.34], [-8.94, 3.09, 24.64], [-6.52, 1.37, 24.3], [-10.17, 2.26, 24.67], [-9.2, 4.54, 24.67], [-3.92, 0.66, 36.68], [-3.89, 3.24, 36.27], [-1.83, 9.84, 35.65], [-3.92, 8.37, 35.27], [-3.81, 0.77, 34.32], [-3.89, 3.32, 33.87], [-1.79, 9.85, 33.16], [-1.86, 2.34, 32.63], [-3.89, 0.82, 31.89], [-5.97, 9.4, 31.35], [-1.8, 9.9, 30.6], [-1.87, 2.35, 30.08], [-3.86, 0.8, 29.37], [-3.94, 3.36, 28.8], [-1.79, 9.99, 28.07], [-3.79, 8.48, 27.58], [-3.91, 0.93, 26.87], [-9.82, 1.51, 26.5], [-8.01, 2.67, 36.68], [-7.98, 5.25, 36.27], [-5.92, 1.78, 35.65], [-8.01, 0.31, 35.27], [-7.9, 2.78, 34.32], [-7.98, 5.34, 33.87], [-5.88, 1.79, 33.16], [-5.95, 4.35, 32.63], [-7.97, 2.84, 31.89], [-10.04, 1.35, 31.39], [-5.92, 1.83, 30.57], [-5.95, 4.38, 30.02], [-7.94, 2.88, 29.29], [-7.97, 5.47, 28.8], [-5.89, 1.8, 28.03], [-7.79, 0.25, 27.34], [-7.89, 2.82, 26.78], [-3.83, 3.46, 26.31], [-1.88, 4.69, 36.68], [-1.84, 7.27, 36.27], [-10.01, 3.8, 35.65], [-1.88, 2.33, 35.27], [-1.77, 4.8, 34.32], [-1.85, 7.35, 33.87], [-9.97, 3.81, 33.16], [-10.04, 6.37, 32.63], [-1.84, 4.85, 31.89], [-3.92, 3.37, 31.35], [-10.01, 3.82, 30.61], [-10.04, 6.39, 30.04], [-1.89, 4.83, 29.37], [-1.9, 7.36, 28.84], [-10.07, 3.94, 28.15], [-1.85, 2.45, 27.52], [-1.92, 5.12, 26.9], [-8.3, 5.17, 26.34], [-5.96, 6.7, 36.68], [-5.93, 9.28, 36.27], [-3.88, 5.81, 35.65], [-5.96, 4.34, 35.27], [-5.85, 6.81, 34.32], [-5.93, 9.37, 33.87], [-3.84, 5.82, 33.16], [-3.91, 8.38, 32.63], [-5.93, 6.87, 31.89], [-8.01, 5.36, 31.34], [-3.89, 5.87, 30.59], [-3.87, 8.4, 30.1], [-5.89, 6.94, 29.32], [-5.93, 9.45, 28.86], [-3.94, 5.91, 28.06], [-5.96, 4.31, 27.46], [-6.25, 6.66, 26.83], [-1.92, 7.57, 26.3], [-10.05, 8.72, 36.68], [-10.02, 1.22, 36.27], [-7.96, 7.83, 35.65], [-10.05, 6.36, 35.27], [-9.94, 8.83, 34.32], [-10.02, 1.31, 33.87], [-7.92, 7.84, 33.16], [-7.99, 0.32, 32.63], [-10.02, 8.88, 31.89], [-1.86, 7.39, 31.36], [-7.96, 7.87, 30.56], [-7.97, 0.33, 30.02], [-10.01, 8.88, 29.35], [-10.04, 1.39, 28.93], [-8.01, 7.91, 28.02], [-10.09, 6.55, 27.47], [-10.1, 9.08, 26.84], [-5.71, 9.06, 26.37]], "largest_force_eV_per_A": 0.031}, "notes_on_the_results": {"warnings": ["The joined cell has rearranged, moving an atom of O in LaBO₃ by 1.8 Å, and another search could end elsewhere."]}, "run_times": ["structure search with the learned potential PET-MAD and D3 (250 atoms): 1,113 s on 16 vCPUs (AMD EPYC).", "r²SCAN+rVV10 potentials and edges of a bulk crystal in our DFT code (20 atoms): 9 s on 16 vCPUs (AMD EPYC).", "HSE06 band edges of a bulk crystal in our DFT code (20 atoms): 14 s on 16 vCPUs (AMD EPYC).", "r²SCAN+rVV10 relaxation of a slab in our DFT code, 7 runs (90 to 250 atoms): 87 to 1,526 s each on 16 vCPUs (AMD EPYC, Intel Xeon).", "r²SCAN+rVV10 single point of a slab in our DFT code, 3 runs (250 atoms): 381 to 412 s each on 60 vCPUs (AMD EPYC, Intel Xeon).", "r²SCAN+rVV10 single point of a slab in our DFT code, 4 runs (90 to 160 atoms): 164 to 260 s each on 16 vCPUs (Intel Xeon)."]}